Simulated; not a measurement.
{"series": "On bare β-Ga₂O₃(010), a reagent hands one Cl to one Ga atom, while the rest of it bonds to an O atom", "what_changes": "the reagent", "about": "These values are gathered from the members' own records, and the series may have further members that aren't given here. A pair of members is compared in the methods that have both. The methods disagree on it if two put it in opposite orders, each by more than any stated margin, and it's otherwise too close to tell if one is within that margin. Signs are counted likewise. A percentage is null where the mean size is within the margin. Agreement between methods doesn't show that they're right.", "quantities": [{"quantity": "the barrier from the lowest earlier minimum on the surface to the saddle, in eV", "methods_and_checks": ["A model of a step in thermal atomic layer etching. Materials and reagents are varied systematically, so this pair needn't be a known or workable etch. A star marks what is bound to the surface. Each gas is the one written molecule, though some would condense or form dimers, as those of Al and Ga do strongly. Plane-wave PAW DFT on slabs in the DFT code, with no zero-point terms. A learned potential proposed the structures, r²SCAN+rVV10 converged them, and any other method is a single point on those. This sort of step hasn't been checked against measurements on surfaces. RPBE has no dispersion term, so can put a state that dispersion binds, as it does a large adsorbed molecule, far too high. The methods' agreement is therefore also counted without it. A search with twice the effort and another seed led DFT to a highest saddle or a product over 0.1 eV lower in 8 of 28 repeated cases (by up to 1.19 eV), and to another sort of outcome in 3. On bare oxides alone, it found a lower one in 4 of 7. Products in which the halogen has also taken the site of one of the surface's O weren't sought, so the series leave out the few that turned up. "], "members": [{"member": "CCl₄", "note": "O* + CCl₄ → O–CCl₃* + Cl*. C goes to a bridging O of the same Ga atom. On its way CCl₃ is held as a cation, with a Bader charge of +0.6. It's on the prepared surface, which can rebuild to a lower form. The gap all but closes on the way. Its own record lists a doubt.", "r²SCAN+rVV10": 0.43, "HSE06-D3(BJ)": 0.62, "rev-vdW-DF2": 0.39, "RPBE": 0.34}, {"member": "COCl₂", "note": "O* + COCl₂ → O–COCl* + Cl*. C goes to a bridging O of the same Ga atom. It's on the prepared surface, which can rebuild to a lower form.", "r²SCAN+rVV10": 0.26, "HSE06-D3(BJ)": 0.33, "rev-vdW-DF2": 0.23, "RPBE": 0.36, "ωB97M-V": 0.38}, {"member": "NbCl₅", "note": "O* + NbCl₅ → O–NbCl₄* + Cl*. Nb goes to a bridging O of the same Ga atom. Another pose relaxed to a reacted state, so there may be an easier way. The Nb–O bond is already made at the path's start, and its forming may have a barrier. It's on the prepared surface, which can rebuild to a lower form. Its own record lists a doubt.", "r²SCAN+rVV10": 0.0, "HSE06-D3(BJ)": 0.01, "rev-vdW-DF2": 0.01, "RPBE": 0.06}, {"member": "PCl₃", "note": "O* + PCl₃ → O–PCl₂* + Cl*. P goes to a bridging O of the same Ga atom. It's on the prepared surface, which can rebuild to a lower form. A path with no barrier was found."}, {"member": "SOCl₂", "note": "O* + SOCl₂ → O–SOCl* + Cl*. S goes to a bridging O that isn't bonded to that Ga atom. Another pose relaxed to a reacted state, so there may be an easier way. The S–O bond forms before the path's start. DFT relaxed the hovering gas straight into that adduct. It's on the prepared surface, which can rebuild to a lower form. Its own record lists a doubt.", "r²SCAN+rVV10": 0.03, "HSE06-D3(BJ)": 0.06, "rev-vdW-DF2": 0.01, "RPBE": 0.03}, {"member": "SO₂Cl₂", "note": "O* + SO₂Cl₂ → O–SO₂Cl* + Cl*. S goes to a bridging O of the same Ga atom. It's on the prepared surface, which can rebuild to a lower form.", "r²SCAN+rVV10": 0.41, "HSE06-D3(BJ)": 0.49, "rev-vdW-DF2": 0.33, "RPBE": 0.53}], "agreement": {"margin": 0.03, "all methods but RPBE": {"on_each_member's_sign": {"agree": 3, "disagree": 0, "too_close_to_tell": 2}, "on_each_pair's_order": {"agree": 8, "disagree": 0, "too_close_to_tell": 2}}, "all methods": {"on_each_member's_sign": {"agree": 3, "disagree": 0, "too_close_to_tell": 2}, "on_each_pair's_order": {"agree": 7, "disagree": 1, "too_close_to_tell": 2}}, "HSE06-D3(BJ) against r²SCAN+rVV10": {"on_each_member's_sign": {"agree": 3, "disagree": 0, "too_close_to_tell": 2}, "on_each_pair's_order": {"agree": 8, "disagree": 0, "too_close_to_tell": 2}, "mean_difference": 0.076, "mean_absolute_difference_as_percent_of_the_mean_size": 33.6, "mean_absolute_difference_in_changes_between_members_as_percent_of_their_mean_size": 33.1}, "rev-vdW-DF2 against r²SCAN+rVV10": {"on_each_member's_sign": {"agree": 3, "disagree": 0, "too_close_to_tell": 2}, "on_each_pair's_order": {"agree": 8, "disagree": 0, "too_close_to_tell": 2}, "mean_difference": -0.032, "mean_absolute_difference_as_percent_of_the_mean_size": 15.9, "mean_absolute_difference_in_changes_between_members_as_percent_of_their_mean_size": 16.1}, "RPBE against r²SCAN+rVV10": {"on_each_member's_sign": {"agree": 3, "disagree": 0, "too_close_to_tell": 2}, "on_each_pair's_order": {"agree": 7, "disagree": 0, "too_close_to_tell": 3}, "mean_difference": 0.038, "mean_absolute_difference_as_percent_of_the_mean_size": 32.7, "mean_absolute_difference_in_changes_between_members_as_percent_of_their_mean_size": 41.9}}}, {"quantity": "the largest rise on the whole way from the reactants to the products, any desorption included, in eV", "methods_and_checks": ["A model of a step in thermal atomic layer etching. Materials and reagents are varied systematically, so this pair needn't be a known or workable etch. A star marks what is bound to the surface. Each gas is the one written molecule, though some would condense or form dimers, as those of Al and Ga do strongly. Plane-wave PAW DFT on slabs in the DFT code, with no zero-point terms. A learned potential proposed the structures, r²SCAN+rVV10 converged them, and any other method is a single point on those. This sort of step hasn't been checked against measurements on surfaces. RPBE has no dispersion term, so can put a state that dispersion binds, as it does a large adsorbed molecule, far too high. The methods' agreement is therefore also counted without it. A search with twice the effort and another seed led DFT to a highest saddle or a product over 0.1 eV lower in 8 of 28 repeated cases (by up to 1.19 eV), and to another sort of outcome in 3. On bare oxides alone, it found a lower one in 4 of 7. Products in which the halogen has also taken the site of one of the surface's O weren't sought, so the series leave out the few that turned up. "], "members": [{"member": "CCl₄", "note": "O* + CCl₄ → O–CCl₃* + Cl*. C goes to a bridging O of the same Ga atom. On its way CCl₃ is held as a cation, with a Bader charge of +0.6. It's on the prepared surface, which can rebuild to a lower form. The gap all but closes on the way. Its own record lists a doubt.", "r²SCAN+rVV10": 0.43, "HSE06-D3(BJ)": 0.62, "rev-vdW-DF2": 0.39, "RPBE": 0.61}, {"member": "COCl₂", "note": "O* + COCl₂ → O–COCl* + Cl*. C goes to a bridging O of the same Ga atom. It's on the prepared surface, which can rebuild to a lower form.", "r²SCAN+rVV10": 0.26, "HSE06-D3(BJ)": 0.33, "rev-vdW-DF2": 0.23, "RPBE": 0.47, "ωB97M-V": 0.38}, {"member": "NbCl₅", "note": "O* + NbCl₅ → O–NbCl₄* + Cl*. Nb goes to a bridging O of the same Ga atom. Another pose relaxed to a reacted state, so there may be an easier way. The Nb–O bond is already made at the path's start, and its forming may have a barrier. It's on the prepared surface, which can rebuild to a lower form. Its own record lists a doubt.", "r²SCAN+rVV10": 0.0, "HSE06-D3(BJ)": 0.01, "rev-vdW-DF2": 0.01, "RPBE": 0.06}, {"member": "PCl₃", "note": "O* + PCl₃ → O–PCl₂* + Cl*. P goes to a bridging O of the same Ga atom. It's on the prepared surface, which can rebuild to a lower form. A path with no barrier was found. The rise from the adsorbed complex is unknown."}, {"member": "SOCl₂", "note": "O* + SOCl₂ → O–SOCl* + Cl*. S goes to a bridging O that isn't bonded to that Ga atom. Another pose relaxed to a reacted state, so there may be an easier way. The S–O bond forms before the path's start. DFT relaxed the hovering gas straight into that adduct. It's on the prepared surface, which can rebuild to a lower form. Its own record lists a doubt.", "r²SCAN+rVV10": 0.03, "HSE06-D3(BJ)": 0.06, "rev-vdW-DF2": 0.01, "RPBE": 0.03}, {"member": "SO₂Cl₂", "note": "O* + SO₂Cl₂ → O–SO₂Cl* + Cl*. S goes to a bridging O of the same Ga atom. It's on the prepared surface, which can rebuild to a lower form.", "r²SCAN+rVV10": 0.41, "HSE06-D3(BJ)": 0.49, "rev-vdW-DF2": 0.33, "RPBE": 0.64}], "agreement": {"margin": 0.03, "all methods but RPBE": {"on_each_member's_sign": {"agree": 3, "disagree": 0, "too_close_to_tell": 2}, "on_each_pair's_order": {"agree": 8, "disagree": 0, "too_close_to_tell": 2}}, "all methods": {"on_each_member's_sign": {"agree": 3, "disagree": 0, "too_close_to_tell": 2}, "on_each_pair's_order": {"agree": 8, "disagree": 0, "too_close_to_tell": 2}}, "HSE06-D3(BJ) against r²SCAN+rVV10": {"on_each_member's_sign": {"agree": 3, "disagree": 0, "too_close_to_tell": 2}, "on_each_pair's_order": {"agree": 8, "disagree": 0, "too_close_to_tell": 2}, "mean_difference": 0.076, "mean_absolute_difference_as_percent_of_the_mean_size": 33.6, "mean_absolute_difference_in_changes_between_members_as_percent_of_their_mean_size": 33.1}, "rev-vdW-DF2 against r²SCAN+rVV10": {"on_each_member's_sign": {"agree": 3, "disagree": 0, "too_close_to_tell": 2}, "on_each_pair's_order": {"agree": 8, "disagree": 0, "too_close_to_tell": 2}, "mean_difference": -0.032, "mean_absolute_difference_as_percent_of_the_mean_size": 15.9, "mean_absolute_difference_in_changes_between_members_as_percent_of_their_mean_size": 16.1}, "RPBE against r²SCAN+rVV10": {"on_each_member's_sign": {"agree": 3, "disagree": 0, "too_close_to_tell": 2}, "on_each_pair's_order": {"agree": 8, "disagree": 0, "too_close_to_tell": 2}, "mean_difference": 0.136, "mean_absolute_difference_as_percent_of_the_mean_size": 60.2, "mean_absolute_difference_in_changes_between_members_as_percent_of_their_mean_size": 49.2}}}, {"quantity": "the saddle's energy from the gas, in eV", "methods_and_checks": ["A model of a step in thermal atomic layer etching. Materials and reagents are varied systematically, so this pair needn't be a known or workable etch. A star marks what is bound to the surface. Each gas is the one written molecule, though some would condense or form dimers, as those of Al and Ga do strongly. Plane-wave PAW DFT on slabs in the DFT code, with no zero-point terms. A learned potential proposed the structures, r²SCAN+rVV10 converged them, and any other method is a single point on those. This sort of step hasn't been checked against measurements on surfaces. RPBE has no dispersion term, so can put a state that dispersion binds, as it does a large adsorbed molecule, far too high. The methods' agreement is therefore also counted without it. A search with twice the effort and another seed led DFT to a highest saddle or a product over 0.1 eV lower in 8 of 28 repeated cases (by up to 1.19 eV), and to another sort of outcome in 3. On bare oxides alone, it found a lower one in 4 of 7. Products in which the halogen has also taken the site of one of the surface's O weren't sought, so the series leave out the few that turned up. "], "members": [{"member": "CCl₄", "note": "O* + CCl₄ → O–CCl₃* + Cl*. C goes to a bridging O of the same Ga atom. On its way CCl₃ is held as a cation, with a Bader charge of +0.6. It's on the prepared surface, which can rebuild to a lower form. The gap all but closes on the way. Its own record lists a doubt.", "r²SCAN+rVV10": -0.49, "HSE06-D3(BJ)": -0.24, "rev-vdW-DF2": -0.32, "RPBE": 0.61}, {"member": "COCl₂", "note": "O* + COCl₂ → O–COCl* + Cl*. C goes to a bridging O of the same Ga atom. It's on the prepared surface, which can rebuild to a lower form.", "r²SCAN+rVV10": -0.76, "HSE06-D3(BJ)": -0.6, "rev-vdW-DF2": -0.52, "RPBE": 0.47, "ωB97M-V": -0.63}, {"member": "NbCl₅", "note": "O* + NbCl₅ → O–NbCl₄* + Cl*. Nb goes to a bridging O of the same Ga atom. Another pose relaxed to a reacted state, so there may be an easier way. The Nb–O bond is already made at the path's start, and its forming may have a barrier. It's on the prepared surface, which can rebuild to a lower form. Its own record lists a doubt.", "r²SCAN+rVV10": -3.64, "HSE06-D3(BJ)": -3.74, "rev-vdW-DF2": -3.06, "RPBE": -1.34}, {"member": "PCl₃", "note": "O* + PCl₃ → O–PCl₂* + Cl*. P goes to a bridging O of the same Ga atom. It's on the prepared surface, which can rebuild to a lower form. A path with no barrier was found."}, {"member": "SOCl₂", "note": "O* + SOCl₂ → O–SOCl* + Cl*. S goes to a bridging O that isn't bonded to that Ga atom. Another pose relaxed to a reacted state, so there may be an easier way. The S–O bond forms before the path's start. DFT relaxed the hovering gas straight into that adduct. It's on the prepared surface, which can rebuild to a lower form. Its own record lists a doubt.", "r²SCAN+rVV10": -1.32, "HSE06-D3(BJ)": -1.19, "rev-vdW-DF2": -1.08, "RPBE": -0.08}, {"member": "SO₂Cl₂", "note": "O* + SO₂Cl₂ → O–SO₂Cl* + Cl*. S goes to a bridging O of the same Ga atom. It's on the prepared surface, which can rebuild to a lower form.", "r²SCAN+rVV10": -0.68, "HSE06-D3(BJ)": -0.56, "rev-vdW-DF2": -0.44, "RPBE": 0.64}], "agreement": {"margin": 0.03, "all methods but RPBE": {"on_each_member's_sign": {"agree": 5, "disagree": 0}, "on_each_pair's_order": {"agree": 10, "disagree": 0}}, "all methods": {"on_each_member's_sign": {"agree": 2, "disagree": 3}, "on_each_pair's_order": {"agree": 9, "disagree": 0, "too_close_to_tell": 1}}, "HSE06-D3(BJ) against r²SCAN+rVV10": {"on_each_member's_sign": {"agree": 5, "disagree": 0}, "on_each_pair's_order": {"agree": 10, "disagree": 0}, "mean_difference": 0.112, "mean_absolute_difference_as_percent_of_the_mean_size": 11.0, "mean_absolute_difference_in_changes_between_members_as_percent_of_their_mean_size": 10.7}, "rev-vdW-DF2 against r²SCAN+rVV10": {"on_each_member's_sign": {"agree": 5, "disagree": 0}, "on_each_pair's_order": {"agree": 10, "disagree": 0}, "mean_difference": 0.294, "mean_absolute_difference_as_percent_of_the_mean_size": 21.3, "mean_absolute_difference_in_changes_between_members_as_percent_of_their_mean_size": 11.8}, "RPBE against r²SCAN+rVV10": {"on_each_member's_sign": {"agree": 2, "disagree": 3}, "on_each_pair's_order": {"agree": 9, "disagree": 0, "too_close_to_tell": 1}, "mean_difference": 1.44, "mean_absolute_difference_as_percent_of_the_mean_size": 104.4, "mean_absolute_difference_in_changes_between_members_as_percent_of_their_mean_size": 35.9}}}, {"quantity": "the adsorption energy, in eV", "methods_and_checks": ["A model of a step in thermal atomic layer etching. Materials and reagents are varied systematically, so this pair needn't be a known or workable etch. A star marks what is bound to the surface. Each gas is the one written molecule, though some would condense or form dimers, as those of Al and Ga do strongly. Plane-wave PAW DFT on slabs in the DFT code, with no zero-point terms. A learned potential proposed the structures, r²SCAN+rVV10 converged them, and any other method is a single point on those. This sort of step hasn't been checked against measurements on surfaces. RPBE has no dispersion term, so can put a state that dispersion binds, as it does a large adsorbed molecule, far too high. The methods' agreement is therefore also counted without it. A search with twice the effort and another seed led DFT to a highest saddle or a product over 0.1 eV lower in 8 of 28 repeated cases (by up to 1.19 eV), and to another sort of outcome in 3. On bare oxides alone, it found a lower one in 4 of 7. Products in which the halogen has also taken the site of one of the surface's O weren't sought, so the series leave out the few that turned up. "], "members": [{"member": "CCl₄", "note": "O* + CCl₄ → O–CCl₃* + Cl*. It's on the prepared surface, which can rebuild to a lower form. The gap all but closes on the way. Its own record lists a doubt.", "r²SCAN+rVV10": -0.92, "HSE06-D3(BJ)": -0.86, "rev-vdW-DF2": -0.71, "RPBE": 0.27}, {"member": "COCl₂", "note": "O* + COCl₂ → O–COCl* + Cl*. It's on the prepared surface, which can rebuild to a lower form.", "r²SCAN+rVV10": -1.02, "HSE06-D3(BJ)": -0.92, "rev-vdW-DF2": -0.75, "RPBE": 0.11, "ωB97M-V": -1.01}, {"member": "NbCl₅", "note": "O* + NbCl₅ → O–NbCl₄* + Cl*. The gas is bound as an adduct, by its Nb to the surface's O. It's on the prepared surface, which can rebuild to a lower form. Its own record lists a doubt.", "r²SCAN+rVV10": -3.64, "HSE06-D3(BJ)": -3.75, "rev-vdW-DF2": -3.07, "RPBE": -1.39}, {"member": "PCl₃", "note": "O* + PCl₃ → O–PCl₂* + Cl*. The gas is bound as an adduct, by its P to the surface's O. It's on the prepared surface, which can rebuild to a lower form.", "r²SCAN+rVV10": -1.34, "HSE06-D3(BJ)": -1.41, "rev-vdW-DF2": -1.04, "RPBE": 0.07, "ωB97M-V": -1.18}, {"member": "SOCl₂", "note": "O* + SOCl₂ → O–SOCl* + Cl*. The gas is bound as an adduct, by its S to the surface's O. It's on the prepared surface, which can rebuild to a lower form. Its own record lists a doubt.", "r²SCAN+rVV10": -1.35, "HSE06-D3(BJ)": -1.25, "rev-vdW-DF2": -1.09, "RPBE": -0.11}, {"member": "SO₂Cl₂", "note": "O* + SO₂Cl₂ → O–SO₂Cl* + Cl*. It's on the prepared surface, which can rebuild to a lower form.", "r²SCAN+rVV10": -1.09, "HSE06-D3(BJ)": -1.05, "rev-vdW-DF2": -0.77, "RPBE": 0.11}], "agreement": {"margin": 0.03, "all methods but RPBE": {"on_each_member's_sign": {"agree": 6, "disagree": 0}, "on_each_pair's_order": {"agree": 13, "disagree": 1, "too_close_to_tell": 1}}, "all methods": {"on_each_member's_sign": {"agree": 2, "disagree": 4}, "on_each_pair's_order": {"agree": 13, "disagree": 1, "too_close_to_tell": 1}}, "HSE06-D3(BJ) against r²SCAN+rVV10": {"on_each_member's_sign": {"agree": 6, "disagree": 0}, "on_each_pair's_order": {"agree": 14, "disagree": 0, "too_close_to_tell": 1}, "mean_difference": 0.02, "mean_absolute_difference_as_percent_of_the_mean_size": 5.1, "mean_absolute_difference_in_changes_between_members_as_percent_of_their_mean_size": 10.6}, "rev-vdW-DF2 against r²SCAN+rVV10": {"on_each_member's_sign": {"agree": 6, "disagree": 0}, "on_each_pair's_order": {"agree": 13, "disagree": 0, "too_close_to_tell": 2}, "mean_difference": 0.322, "mean_absolute_difference_as_percent_of_the_mean_size": 20.6, "mean_absolute_difference_in_changes_between_members_as_percent_of_their_mean_size": 13.5}, "ωB97M-V against r²SCAN+rVV10": {"on_each_member's_sign": {"agree": 2, "disagree": 0}, "on_each_pair's_order": {"agree": 1, "disagree": 0}, "mean_difference": 0.085, "mean_absolute_difference_as_percent_of_the_mean_size": 7.2, "mean_absolute_difference_in_changes_between_members_as_percent_of_their_mean_size": 46.9}, "RPBE against r²SCAN+rVV10": {"on_each_member's_sign": {"agree": 2, "disagree": 4}, "on_each_pair's_order": {"agree": 13, "disagree": 0, "too_close_to_tell": 2}, "mean_difference": 1.4, "mean_absolute_difference_as_percent_of_the_mean_size": 90.0, "mean_absolute_difference_in_changes_between_members_as_percent_of_their_mean_size": 42.5}}}, {"quantity": "the reaction energy, in eV", "methods_and_checks": ["A model of a step in thermal atomic layer etching. Materials and reagents are varied systematically, so this pair needn't be a known or workable etch. A star marks what is bound to the surface. Each gas is the one written molecule, though some would condense or form dimers, as those of Al and Ga do strongly. Plane-wave PAW DFT on slabs in the DFT code, with no zero-point terms. A learned potential proposed the structures, r²SCAN+rVV10 converged them, and any other method is a single point on those. This sort of step hasn't been checked against measurements on surfaces. RPBE has no dispersion term, so can put a state that dispersion binds, as it does a large adsorbed molecule, far too high. The methods' agreement is therefore also counted without it. A search with twice the effort and another seed led DFT to a highest saddle or a product over 0.1 eV lower in 8 of 28 repeated cases (by up to 1.19 eV), and to another sort of outcome in 3. On bare oxides alone, it found a lower one in 4 of 7. Products in which the halogen has also taken the site of one of the surface's O weren't sought, so the series leave out the few that turned up. "], "members": [{"member": "CCl₄", "note": "O* + CCl₄ → O–CCl₃* + Cl*. In its product 2 of the slab's own bonds to O have also parted. It's on the prepared surface, which can rebuild to a lower form. The gap all but closes on the way. It's to the product of this one path. Its own record lists a doubt.", "r²SCAN+rVV10": -2.99, "HSE06-D3(BJ)": -3.12, "rev-vdW-DF2": -2.71, "RPBE": -2.12}, {"member": "COCl₂", "note": "O* + COCl₂ → O–COCl* + Cl*. It's on the prepared surface, which can rebuild to a lower form. It's to the lowest product that was found, and not the path's own.", "r²SCAN+rVV10": -3.81, "HSE06-D3(BJ)": -3.9, "rev-vdW-DF2": -3.29, "RPBE": -2.49, "ωB97M-V": -3.89}, {"member": "NbCl₅", "note": "O* + NbCl₅ → O–NbCl₄* + Cl*. It's on the prepared surface, which can rebuild to a lower form. In its lowest product a second ligand has largely left too, so its value isn't this step's."}, {"member": "PCl₃", "note": "O* + PCl₃ → O–PCl₂* + Cl*. It's on the prepared surface, which can rebuild to a lower form.", "r²SCAN+rVV10": -3.48, "HSE06-D3(BJ)": -3.58, "rev-vdW-DF2": -3.03, "RPBE": -1.94, "ωB97M-V": -3.54}, {"member": "SOCl₂", "note": "O* + SOCl₂ → O–SOCl* + Cl*. It's on the prepared surface, which can rebuild to a lower form. It's to the lowest product that was found, and not the path's own. Its own record lists a doubt.", "r²SCAN+rVV10": -3.63, "HSE06-D3(BJ)": -3.79, "rev-vdW-DF2": -3.06, "RPBE": -2.12}, {"member": "SO₂Cl₂", "note": "O* + SO₂Cl₂ → O–SO₂Cl* + Cl*. It's on the prepared surface, which can rebuild to a lower form.", "r²SCAN+rVV10": -3.82, "HSE06-D3(BJ)": -4.01, "rev-vdW-DF2": -3.21, "RPBE": -2.27}], "agreement": {"margin": 0.03, "all methods but RPBE": {"on_each_member's_sign": {"agree": 5, "disagree": 0}, "on_each_pair's_order": {"agree": 8, "disagree": 1, "too_close_to_tell": 1}}, "all methods": {"on_each_member's_sign": {"agree": 5, "disagree": 0}, "on_each_pair's_order": {"agree": 6, "disagree": 2, "too_close_to_tell": 2}}, "HSE06-D3(BJ) against r²SCAN+rVV10": {"on_each_member's_sign": {"agree": 5, "disagree": 0}, "on_each_pair's_order": {"agree": 9, "disagree": 0, "too_close_to_tell": 1}, "mean_difference": -0.134, "mean_absolute_difference_as_percent_of_the_mean_size": 3.8, "mean_absolute_difference_in_changes_between_members_as_percent_of_their_mean_size": 13.1}, "rev-vdW-DF2 against r²SCAN+rVV10": {"on_each_member's_sign": {"agree": 5, "disagree": 0}, "on_each_pair's_order": {"agree": 8, "disagree": 0, "too_close_to_tell": 2}, "mean_difference": 0.486, "mean_absolute_difference_as_percent_of_the_mean_size": 13.7, "mean_absolute_difference_in_changes_between_members_as_percent_of_their_mean_size": 39.2}, "ωB97M-V against r²SCAN+rVV10": {"on_each_member's_sign": {"agree": 2, "disagree": 0}, "on_each_pair's_order": {"agree": 1, "disagree": 0}, "mean_difference": -0.07, "mean_absolute_difference_as_percent_of_the_mean_size": 1.9, "mean_absolute_difference_in_changes_between_members_as_percent_of_their_mean_size": 6.1}, "RPBE against r²SCAN+rVV10": {"on_each_member's_sign": {"agree": 5, "disagree": 0}, "on_each_pair's_order": {"agree": 7, "disagree": 1, "too_close_to_tell": 2}, "mean_difference": 1.36, "mean_absolute_difference_as_percent_of_the_mean_size": 38.3, "mean_absolute_difference_in_changes_between_members_as_percent_of_their_mean_size": 79.4}}}]}